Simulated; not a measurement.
{"series": "The 180° wall on (10-10), the zigzag inversion boundary IDB*, in ZnO alloyed with Ca, in arrangement 1", "what_changes": "the share of its Zn that is replaced", "about": "These values are gathered from the members' own records, and the series may have further members that aren't given here. A pair of members is compared in the methods that have both. The methods disagree on it if two put it in opposite orders, each by more than any stated margin, and it's otherwise too close to tell if one is within that margin. Signs are counted likewise. A percentage is null where the mean size is within the margin. Agreement between methods doesn't show that they're right.", "quantities": [{"quantity": "the wall's energy, in mJ/m²", "methods_and_checks": ["Plane-wave PAW DFT at 0 K in the DFT code. The structures are r²SCAN+rVV10's, and the other methods are single points on those, scaled to their own lattices. No directly measured wall energy was found to check these against."], "members": [{"member": "8.3%", "r²SCAN+rVV10": 146.0, "r²SCAN": 132.0, "PBEsol": 129.0, "LDA": 150.0, "HSE06": 116.0}, {"member": "16.7%", "r²SCAN+rVV10": 146.0, "r²SCAN": 134.0, "PBEsol": 130.0, "LDA": 150.0, "HSE06": 119.0}, {"member": "25.0%", "r²SCAN+rVV10": 104.0, "r²SCAN": 95.0, "PBEsol": 94.0, "LDA": 109.0, "HSE06": 87.0}], "agreement": {"margin": 10.0, "all methods": {"on_each_member's_sign": {"agree": 3, "disagree": 0}, "on_each_pair's_order": {"agree": 2, "disagree": 0, "too_close_to_tell": 1}}, "r²SCAN against r²SCAN+rVV10": {"on_each_member's_sign": {"agree": 3, "disagree": 0}, "on_each_pair's_order": {"agree": 2, "disagree": 0, "too_close_to_tell": 1}, "mean_difference": -11.7, "mean_absolute_difference_as_percent_of_the_mean_size": 8.8, "mean_absolute_difference_in_changes_between_members_as_percent_of_their_mean_size": 11.9}, "PBEsol against r²SCAN+rVV10": {"on_each_member's_sign": {"agree": 3, "disagree": 0}, "on_each_pair's_order": {"agree": 2, "disagree": 0, "too_close_to_tell": 1}, "mean_difference": -14.3, "mean_absolute_difference_as_percent_of_the_mean_size": 10.9, "mean_absolute_difference_in_changes_between_members_as_percent_of_their_mean_size": 16.7}, "LDA against r²SCAN+rVV10": {"on_each_member's_sign": {"agree": 3, "disagree": 0}, "on_each_pair's_order": {"agree": 2, "disagree": 0, "too_close_to_tell": 1}, "mean_difference": 4.33, "mean_absolute_difference_as_percent_of_the_mean_size": 3.3, "mean_absolute_difference_in_changes_between_members_as_percent_of_their_mean_size": 2.4}, "HSE06 against r²SCAN+rVV10": {"on_each_member's_sign": {"agree": 3, "disagree": 0}, "on_each_pair's_order": {"agree": 2, "disagree": 0, "too_close_to_tell": 1}, "mean_difference": -24.7, "mean_absolute_difference_as_percent_of_the_mean_size": 18.7, "mean_absolute_difference_in_changes_between_members_as_percent_of_their_mean_size": 31.0}}}, {"quantity": "the mean barrier to one step of the wall, in mJ/m²", "methods_and_checks": ["Plane-wave PAW DFT at 0 K in the DFT code. The structures are r²SCAN+rVV10's, and the other methods are single points on those, scaled to their own lattices. These barriers are for a periodic cell, and none has been checked against a measurement. In AlN eight defects' effects on one changed by 100% of their mean size, on average, in a cell of twice the area. The wall was held flat, so that all the rows of atoms in one plane reverse together. A wall that moves row by row meets lower barriers."], "members": [{"member": "8.3%", "r²SCAN+rVV10": 229.0, "r²SCAN": 225.0, "PBEsol": 220.0, "LDA": 244.0, "HSE06": 225.0}, {"member": "16.7%", "note": "Band 1 didn't fully converge, and the largest force at its top is 0.02 eV/Å.", "r²SCAN+rVV10": 207.0, "r²SCAN": 204.0, "PBEsol": 198.0, "LDA": 219.0, "HSE06": 203.0}, {"member": "25.0%", "r²SCAN+rVV10": 167.0, "r²SCAN": 163.0, "PBEsol": 158.0, "LDA": 178.0, "HSE06": 158.0}], "agreement": {"margin": 10.0, "all methods": {"on_each_member's_sign": {"agree": 3, "disagree": 0}, "on_each_pair's_order": {"agree": 3, "disagree": 0}}, "r²SCAN against r²SCAN+rVV10": {"on_each_member's_sign": {"agree": 3, "disagree": 0}, "on_each_pair's_order": {"agree": 3, "disagree": 0}, "mean_difference": -3.67, "mean_absolute_difference_as_percent_of_the_mean_size": 1.8, "mean_absolute_difference_in_changes_between_members_as_percent_of_their_mean_size": 1.6}, "PBEsol against r²SCAN+rVV10": {"on_each_member's_sign": {"agree": 3, "disagree": 0}, "on_each_pair's_order": {"agree": 3, "disagree": 0}, "mean_difference": -9.0, "mean_absolute_difference_as_percent_of_the_mean_size": 4.5, "mean_absolute_difference_in_changes_between_members_as_percent_of_their_mean_size": 0.0}, "LDA against r²SCAN+rVV10": {"on_each_member's_sign": {"agree": 3, "disagree": 0}, "on_each_pair's_order": {"agree": 3, "disagree": 0}, "mean_difference": 12.7, "mean_absolute_difference_as_percent_of_the_mean_size": 6.3, "mean_absolute_difference_in_changes_between_members_as_percent_of_their_mean_size": 6.5}, "HSE06 against r²SCAN+rVV10": {"on_each_member's_sign": {"agree": 3, "disagree": 0}, "on_each_pair's_order": {"agree": 3, "disagree": 0}, "mean_difference": -5.67, "mean_absolute_difference_as_percent_of_the_mean_size": 2.8, "mean_absolute_difference_in_changes_between_members_as_percent_of_their_mean_size": 8.1}}}]}